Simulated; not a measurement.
{"series": "Core-level shifts of the host's atoms around an interstitial guest next to a vacancy of Ga in wurtzite GaN", "what_changes": "the guest and the charge, and with them at times the shape or the kind of site", "about": "These values are gathered from the members' own records, and the series may have further members that aren't given here. A pair of members is compared in the methods that have both. The methods disagree on it if two put it in opposite orders, each by more than any stated margin, and it's otherwise too close to tell if one is within that margin. Signs are counted likewise. A percentage is null where the mean size is within the margin. Agreement between methods doesn't show that they're right.", "quantities": [{"quantity": "the N 1s shift of any N that is bonded to H, or else of the defect's own N, or else of the one whose bonds it changes most, or if our count of bonds finds none, of the one within 5.5 Å that has the largest initial-state shift, against its own site in the perfect crystal (or, if it's on none, the mean of the sites), in eV", "methods_and_checks": ["Each is a ΔSCF shift in VASP, with a whole core hole, on r²SCAN's structure in a cell of 156 sites, and is positive for a higher binding energy. A small v is a vacancy. This method missed its lab check: r²SCAN's shifts of hosts' atoms were a mean 56% off those measured for the same bonds at surfaces, at interfaces and in films, mostly too large at charged defects and too small at neutral ones, and its shifts of guests were 89% off. That of Si–H in silicon had the wrong sign, and no metal's line was checked."], "members": [{"member": "v_Ga–F_i(-2)", "note": "The N is on or near a site of its own, 1.5 Å from the nearest part of the defect, and has 1 F at 1.47 Å and 3 Ga at 1.95 to 1.96 Å. Another N shifts the other way, by -2.28 eV in r²SCAN.", "r²SCAN": 1.33, "HSE06": 1.59, "PBEsol": 1.15}, {"member": "v_Ga–H_i(-2)", "note": "The N is on or near a site of its own, 1.0 Å from the nearest part of the defect, and has 1 H at 1.04 Å and 3 Ga at 1.94 to 1.95 Å.", "r²SCAN": -0.08, "HSE06": -0.12, "PBEsol": -0.17}], "agreement": {"margin": 0.1, "all methods": {"on_each_member's_sign": {"agree": 1, "disagree": 0, "too_close_to_tell": 1}, "on_each_pair's_order": {"agree": 1, "disagree": 0}}, "HSE06 against r²SCAN": {"on_each_member's_sign": {"agree": 1, "disagree": 0, "too_close_to_tell": 1}, "on_each_pair's_order": {"agree": 1, "disagree": 0}, "mean_difference": 0.11, "mean_absolute_difference_as_percent_of_the_mean_size": 21.3, "mean_absolute_difference_in_changes_between_members_as_percent_of_their_mean_size": 21.3}, "PBEsol against r²SCAN": {"on_each_member's_sign": {"agree": 1, "disagree": 0, "too_close_to_tell": 1}, "on_each_pair's_order": {"agree": 1, "disagree": 0}, "mean_difference": -0.135, "mean_absolute_difference_as_percent_of_the_mean_size": 19.1, "mean_absolute_difference_in_changes_between_members_as_percent_of_their_mean_size": 6.4}}}]}